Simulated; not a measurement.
{"series": "Wet etching by HF with H₃O⁺, with 3 further water molecules: Ge(GeH₃)–GeH₃, with H or OH on the centre", "what_changes": "the number of OH groups on the centre", "about": "These values are gathered from the members' own records, and the series may have further members that aren't given here. A pair of members is compared in the methods that have both. The methods disagree on it if two put it in opposite orders, each by more than any stated margin, and it's otherwise too close to tell if one is within that margin. Signs are counted likewise. A percentage is null where the mean size is within the margin. Agreement between methods doesn't show that they're right.", "quantities": [{"quantity": "the free-energy barrier at 25 °C, in kJ/mol, as the largest rise from the separate reactants, their complex or an intermediate", "methods_and_checks": ["Each cluster is a free molecule, whose name gives the bond that breaks after a dash, or as atoms 1 and 2 of its SMILES, and one step's rate isn't a film's etch rate. The functionals' values are def2-TZVPD single points by PySCF 2.15.1, in SMD water unless another continuum is named, on B3LYP-D4's structures, which a learned potential proposed, and with B3LYP-D4's vibrations. Any CCSD(T) is Psi4 1.11's DLPNO, with MP2's correction to the basis limit and ωB97M-V's solvation. The separate reactants are the cluster alone, and the etchant with its waters, each at 1 mol/L but for water, which is pure. Every method's barrier is along the path whose top is the lowest found by ωB97M-V, though it may start from a minimum beside that path, and every method's highest free energy is on that same path, which needn't be the lowest by the other methods. These calculations missed their check against measurements. ωB97M-V's barriers are 13 kJ/mol (17%) off on average for molecules in water, and order 49 of 53 clearly different pairs rightly, but its differences are about as far off as the measured ones are large. Against films' etch rates it's 27 kJ/mol (30%) off for Si, Ge and their compounds, and 44 (54%) too low for metals' oxides. It orders only 24 of 35 clear pairs of films rightly, and wrongly makes nitride faster than silica in dilute HF, and Ge slower than Si in H₂O₂.", "The etchant's parts start together, and the cost of bringing them together from a dilute bath is left out."], "members": [{"member": "GeH₂(GeH₃)–GeH₃", "note": "Direct. Its zero leaves out the coming together of HF and H₃O⁺ from a dilute bath, whose free energy is +21 kJ/mol by ωB97M-V at 1 mol/L, from three waters round each.", "ωB97M-V": 175.6, "PBE0-D3(BJ)": 178.5, "r²SCAN-D4": 173.5, "LC-ωPBE-D3(BJ)": 188.0, "ωB97M-V in C-PCM": 205.2}, {"member": "GeH(GeH₃)(OH)–GeH₃", "note": "Associative. Its zero leaves out the coming together of HF and H₃O⁺ from a dilute bath, whose free energy is +21 kJ/mol by ωB97M-V at 1 mol/L, from three waters round each. Its record lists a doubt.", "ωB97M-V": 139.3, "PBE0-D3(BJ)": 144.3, "r²SCAN-D4": 143.5, "LC-ωPBE-D3(BJ)": 157.7, "ωB97M-V in C-PCM": 169.4}, {"member": "Ge(GeH₃)(OH)₂–GeH₃", "note": "Associative. Its zero leaves out the coming together of HF and H₃O⁺ from a dilute bath, whose free energy is +21 kJ/mol by ωB97M-V at 1 mol/L, from three waters round each.", "ωB97M-V": 144.9, "PBE0-D3(BJ)": 144.3, "r²SCAN-D4": 138.9, "LC-ωPBE-D3(BJ)": 163.6, "ωB97M-V in C-PCM": 167.2}], "agreement": {"margin": 4.0, "all methods": {"on_each_member's_sign": {"agree": 3, "disagree": 0}, "on_each_pair's_order": {"agree": 2, "disagree": 1}}, "PBE0-D3(BJ) against ωB97M-V": {"on_each_member's_sign": {"agree": 3, "disagree": 0}, "on_each_pair's_order": {"agree": 2, "disagree": 0, "too_close_to_tell": 1}, "mean_difference": 2.43, "mean_absolute_difference_as_percent_of_the_mean_size": 1.8, "mean_absolute_difference_in_changes_between_members_as_percent_of_their_mean_size": 15.4}, "r²SCAN-D4 against ωB97M-V": {"on_each_member's_sign": {"agree": 3, "disagree": 0}, "on_each_pair's_order": {"agree": 2, "disagree": 1}, "mean_difference": -1.3, "mean_absolute_difference_as_percent_of_the_mean_size": 2.7, "mean_absolute_difference_in_changes_between_members_as_percent_of_their_mean_size": 28.1}, "LC-ωPBE-D3(BJ) against ωB97M-V": {"on_each_member's_sign": {"agree": 3, "disagree": 0}, "on_each_pair's_order": {"agree": 3, "disagree": 0}, "mean_difference": 16.5, "mean_absolute_difference_as_percent_of_the_mean_size": 10.8, "mean_absolute_difference_in_changes_between_members_as_percent_of_their_mean_size": 17.4}, "ωB97M-V in C-PCM against ωB97M-V": {"on_each_member's_sign": {"agree": 3, "disagree": 0}, "on_each_pair's_order": {"agree": 2, "disagree": 0, "too_close_to_tell": 1}, "mean_difference": 27.3, "mean_absolute_difference_as_percent_of_the_mean_size": 17.8, "mean_absolute_difference_in_changes_between_members_as_percent_of_their_mean_size": 21.5}}}, {"quantity": "the path's highest free energy above the separate reactants at 25 °C, in kJ/mol", "methods_and_checks": ["Each cluster is a free molecule, whose name gives the bond that breaks after a dash, or as atoms 1 and 2 of its SMILES, and one step's rate isn't a film's etch rate. The functionals' values are def2-TZVPD single points by PySCF 2.15.1, in SMD water unless another continuum is named, on B3LYP-D4's structures, which a learned potential proposed, and with B3LYP-D4's vibrations. Any CCSD(T) is Psi4 1.11's DLPNO, with MP2's correction to the basis limit and ωB97M-V's solvation. The separate reactants are the cluster alone, and the etchant with its waters, each at 1 mol/L but for water, which is pure. Every method's barrier is along the path whose top is the lowest found by ωB97M-V, though it may start from a minimum beside that path, and every method's highest free energy is on that same path, which needn't be the lowest by the other methods. These calculations missed their check against measurements. ωB97M-V's barriers are 13 kJ/mol (17%) off on average for molecules in water, and order 49 of 53 clearly different pairs rightly, but its differences are about as far off as the measured ones are large. Against films' etch rates it's 27 kJ/mol (30%) off for Si, Ge and their compounds, and 44 (54%) too low for metals' oxides. It orders only 24 of 35 clear pairs of films rightly, and wrongly makes nitride faster than silica in dilute HF, and Ge slower than Si in H₂O₂.", "The etchant's parts start together, and the cost of bringing them together from a dilute bath is left out."], "members": [{"member": "GeH₂(GeH₃)–GeH₃", "ωB97M-V": 175.6, "PBE0-D3(BJ)": 178.5, "r²SCAN-D4": 173.5, "LC-ωPBE-D3(BJ)": 188.0, "ωB97M-V in C-PCM": 205.2}, {"member": "GeH(GeH₃)(OH)–GeH₃", "ωB97M-V": 139.3, "PBE0-D3(BJ)": 144.3, "r²SCAN-D4": 143.5, "LC-ωPBE-D3(BJ)": 157.7, "ωB97M-V in C-PCM": 169.4}, {"member": "Ge(GeH₃)(OH)₂–GeH₃", "ωB97M-V": 140.1, "PBE0-D3(BJ)": 142.6, "r²SCAN-D4": 138.9, "LC-ωPBE-D3(BJ)": 163.6, "ωB97M-V in C-PCM": 162.1}], "agreement": {"margin": 4.0, "all methods": {"on_each_member's_sign": {"agree": 3, "disagree": 0}, "on_each_pair's_order": {"agree": 2, "disagree": 1}}, "PBE0-D3(BJ) against ωB97M-V": {"on_each_member's_sign": {"agree": 3, "disagree": 0}, "on_each_pair's_order": {"agree": 2, "disagree": 0, "too_close_to_tell": 1}, "mean_difference": 3.47, "mean_absolute_difference_as_percent_of_the_mean_size": 2.3, "mean_absolute_difference_in_changes_between_members_as_percent_of_their_mean_size": 6.9}, "r²SCAN-D4 against ωB97M-V": {"on_each_member's_sign": {"agree": 3, "disagree": 0}, "on_each_pair's_order": {"agree": 2, "disagree": 0, "too_close_to_tell": 1}, "mean_difference": 0.3, "mean_absolute_difference_as_percent_of_the_mean_size": 1.6, "mean_absolute_difference_in_changes_between_members_as_percent_of_their_mean_size": 17.4}, "LC-ωPBE-D3(BJ) against ωB97M-V": {"on_each_member's_sign": {"agree": 3, "disagree": 0}, "on_each_pair's_order": {"agree": 2, "disagree": 0, "too_close_to_tell": 1}, "mean_difference": 18.1, "mean_absolute_difference_as_percent_of_the_mean_size": 11.9, "mean_absolute_difference_in_changes_between_members_as_percent_of_their_mean_size": 30.6}, "ωB97M-V in C-PCM against ωB97M-V": {"on_each_member's_sign": {"agree": 3, "disagree": 0}, "on_each_pair's_order": {"agree": 2, "disagree": 0, "too_close_to_tell": 1}, "mean_difference": 27.2, "mean_absolute_difference_as_percent_of_the_mean_size": 18.0, "mean_absolute_difference_in_changes_between_members_as_percent_of_their_mean_size": 22.3}}}]}